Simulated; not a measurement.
{"property": "nucleation of a metal on a surface: a small cluster, flat against heaped", "metal": "In", "atoms": 2, "substrate": "bare RuAl(110)", "series": ["In clusters on bare RuAl(110), by the number of atoms", "Clusters of 2 atoms on bare RuAl(110), by the metal", "Clusters of 2 In atoms, by the substrate"], "slab": "The slab was cut from the bulk crystal, with 4 atomic layers. The lowest 2 are held at the bulk's places. Its cell has 64 atoms. In r²SCAN+rVV10 this slab is slightly lower with weak magnetic moments, which may be an artefact of the functional.", "method": "Plane-wave PAW DFT, with a dipole correction, a 3×3 k-mesh and 0.15 eV of Gaussian smearing, from which the energies are extrapolated to none. PBEsol (cutoff 420 eV) chose the structures. r²SCAN+rVV10 (450 eV) and RPBE (420 eV) relaxed those again wherever they give a value, with no wider search. All are on r²SCAN+rVV10's lattice. In the DFT code each final energy had a search for lower electronic states with collinear spins, which doesn't try every magnetic order. There is no spin–orbit, zero-point or thermal term, and no vibrations were calculated. The free atom is in each method's lowest state, which needn't be the real atom's.", "search": "The learned potentials PET-MAD-S v1.6.0 and PET-OMat-S v1.0.0 (with D3) and a third one relaxed 350 random, grown and altered starts, and any that split or came within 4.3 Å of its periodic image was dropped. PBEsol at 420 eV on a 2×2 k-mesh shifted off Γ began to relax 6 of their low structures, and went on with 3, of which 3 had the full settings. A potential also chose some of the relaxations' steps, but every structure here ends on DFT's own forces (at most 0.06 eV/Å, or 0.08 in the other relaxed methods).", "definitions": "A cluster is heaped if an atom sits on top of others, or stands over 1.2 Å above one and clearly further from the slab, so an upright one counts. Any other is called flat, and can be tilted, puckered or even three-dimensional. Either may be a saddle. One under which a bond of the slab has parted counts apart, as reacted. Reactions, alloying and defects weren't searched for. But for their difference, the energies are of the lower of flat and heaped, and a positive binding is a gain.", "known_errors": "This method missed our own marks against measurements. In r²SCAN+rVV10, dimers' binding on metals had a median error of 47% (0.09 eV; always guessing the measured median gives 34%), too strong in 6 of 14, with the right sign in 10 of 11 changes over 0.1 eV. Lone atoms' binding, nearly all on metals, had a median error of 26% (0.53 eV; always guessing the measured median gives 15%), too strong in 21 of 26, with the right sign in 48 of 62 changes over 0.1 eV. Whether the flat cluster of six is the lower gave the observed wetting in 50 of 59 pairs, and wrongly said 'wets' in 9 and 'does not wet' in 0, while guessing that metals alone are wetted gets 50. No nitride, silica or passivated face was among these. A search of twice the effort from another seed, on 25 random pairs of this sort, ended over 0.1 eV lower for 8 of 129 structures and as much higher for 1 (by at most 1.2 eV, or 11% of that one's binding against free atoms). It found 6 forms that the first hadn't, and missed 3. With a denser mesh (and a metal one layer thicker) or a wider sheet, the binding per atom of 12 clusters of four against free atoms moved by at most 0.09 eV (2%). Heaped less flat moved by at most 0.11 eV (10% of its mean size), but for one case whose new search missed the lowest heap, by 2.0 eV.", "doubts": ["Some of these results are doubtful; see the notes after them."], "energies_eV": {"binding per atom, against lone adatoms": {"PBEsol": 0.01, "r²SCAN+rVV10": 0.03, "RPBE": 0.0}, "binding of the last atom, against a lone adatom": {"PBEsol": 0.02, "r²SCAN+rVV10": 0.06, "RPBE": 0.01}, "binding per atom, against free atoms": {"PBEsol": 3.57, "r²SCAN+rVV10": 3.55, "RPBE": 2.71}}, "agreement_on_the_sign": {"binding per atom, against lone adatoms": "too close to tell, as a value is within 0.04 eV of zero"}, "forms_not_found": {"heaped": "Of the heaped structures that PBEsol followed, 2 became flat."}, "structures_in_PBEsol": {"surface_cell_ang": [[11.91, 0.0], [-5.95, 8.42]], "flat": {"shape": "a line", "raised_atoms": 0, "distances_between_neighbours_ang": [3.2], "each_atom's_nearest_in_the_slab_ang": ["Ru 2.62, Ru 2.74", "Ru 2.62, Ru 2.74"], "heights_over_the_clean_slab's_highest_atom_but_H_ang": [2.23, 2.23], "largest_move_of_a_slab_atom_but_H_ang": 0.09, "bader_charge_e": 0.5, "atoms'_Hirshfeld_moments_muB": [0.0, 0.0], "moment_of_the_cell_muB": 0.0, "work_function_eV": 4.32, "binding_within_the_cluster_lifted_off_and_frozen_eV": 1.47, "binding_of_that_frozen_cluster_to_the_slab_eV": 5.66, "distance_to_its_periodic_image_ang": 8.7, "atoms_from_its_middle_ang": ["In 1.60 0.00 0.00", "In -1.60 0.00 0.00"], "nearest_slab_atoms_ang": ["Ru 3.04 0.00 -2.19", "Ru -3.03 0.00 -2.19", "Ru 0.00 0.00 -2.22", "Al -1.50 2.11 -2.26", "Al -1.50 -2.11 -2.26", "Al 1.51 -2.12 -2.26", "Al 1.51 2.12 -2.26"]}}, "lone_adatom": {"binding_against_the_free_atom_eV": {"PBEsol": 3.56, "r²SCAN+rVV10": 3.52, "RPBE": 2.7}, "in_PBEsol": {"each_atom's_nearest_in_the_slab_ang": ["Ru 2.66, Ru 2.66, Al 3.05, Al 3.05"], "heights_over_the_clean_slab's_highest_atom_but_H_ang": [2.17], "largest_move_of_a_slab_atom_but_H_ang": 0.07, "bader_charge_e": 0.29, "atoms'_Hirshfeld_moments_muB": [0.0], "moment_of_the_cell_muB": 0.0, "work_function_eV": 4.5}}, "free_atom's_unpaired_electrons": {"PBEsol": 1.0, "r²SCAN+rVV10": 1.0, "RPBE": 1.0}, "clean_slab_in_PBEsol": {"work_function_eV": 4.78}, "notes_on_the_results": {"doubts": ["The program questioned the state or energy of the lone adatom in r²SCAN+rVV10 (unconfirmed_state), the flat cluster in r²SCAN+rVV10 (unconfirmed_state) and the clean slab in r²SCAN+rVV10 (lower_energy_magnetic_state).", "The clean slab is magnetic in r²SCAN+rVV10, which may be an artefact, and the energies there include whatever of that magnetism the metal quenches."]}, "run_times": ["relaxations with a learned potential, and not DFT, 5 runs (65 to 66 atoms): 1 to 10 s each on one shared H100.", "search for a cluster's structures on the learned potential PET-MAD-S v1.6.0, 2 runs (65 to 66 atoms): 119 to 326 s each on 8 vCPUs (AMD EPYC).", "search for a cluster's structures on the learned potential PET-OMat-S v1.0.0, 2 runs (65 to 66 atoms): 89 to 215 s each on 8 vCPUs (AMD EPYC).", "PBEsol points of a first look at a cluster, in the DFT code, 5 runs (65 to 66 atoms): 9 to 11 s each on one H100.", "PBEsol points of a first look at a cluster (first steps chosen on PET-MAD-S v1.6.0, corrected to them), in the DFT code, 2 runs (65 to 66 atoms): 18 to 19 s each on one H100.", "PBEsol points of a first look at a cluster (first steps chosen on PET-OMat-S v1.0.0, corrected to them), in the DFT code, 3 runs (65 to 66 atoms): 16 to 25 s each on one H100.", "PBEsol points that relax a cluster (first steps chosen on PET-OMat-S v1.0.0, corrected to them), in the DFT code (66 atoms): 28 s on one H100.", "PBEsol points that relax a cluster, with the search for lower states (first steps chosen on PET-OMat-S v1.0.0, corrected to them), in the DFT code, 3 runs (65 to 66 atoms): 24 to 29 s each on one H100.", "PBEsol points that relax a cluster, with the search for lower states, in the DFT code, 2 runs (66 atoms): 21 to 44 s each on one H100.", "r²SCAN+rVV10 points that relax a cluster, with the search for lower states, in the DFT code (66 atoms): 62 s on one H100.", "RPBE points that relax a cluster, with the search for lower states, in the DFT code (66 atoms): 21 s on one H100.", "PBEsol single points of a cluster lifted off its slab, with the search for lower states, in the DFT code (2 atoms): 9 s on one H100.", "r²SCAN+rVV10 relaxation of a clean slab (64 atoms): 774 s on 16 vCPUs (AMD EPYC).", "PBEsol relaxation of a clean slab, 2 runs (64 atoms): 38 to 125 s each on 16 vCPUs (AMD EPYC).", "test of whether clusters break a slab's bonds, on the learned potential PET-MAD-S v1.6.0 (68 atoms): 86 s on 4 vCPUs (Intel Xeon).", "test of whether clusters break a slab's bonds, on the learned potential PET-OMat-S v1.0.0 (68 atoms): 58 s on 4 vCPUs (Intel Xeon).", "drawing of a cluster's random starts, 8 runs (65 to 68 atoms): 2 to 3 s each on 4 vCPUs (AMD EPYC, Intel Xeon).", "r²SCAN+rVV10 points that relax a cluster, with the search for lower states (first steps chosen on PET-OMat-S v1.0.0, corrected to them), in the DFT code (65 atoms): 81 s on one H100.", "RPBE relaxation of a clean slab, 2 runs (64 atoms): 53 to 185 s each on 16 vCPUs (AMD EPYC, Intel Xeon).", "RPBE points that relax a cluster, with the search for lower states (first steps chosen on PET-OMat-S v1.0.0, corrected to them), in the DFT code (65 atoms): 24 s on one H100.", "PBEsol single point of a clean slab, with the search for lower states, in the DFT code (64 atoms): 132 s on 16 vCPUs (AMD EPYC).", "PBEsol states of a free atom in the DFT code (1 atoms): 49 s on 8 vCPUs (AMD EPYC).", "r²SCAN+rVV10 single point of a clean slab, with the search for lower states, in the DFT code (64 atoms): 672 s on 16 vCPUs (Intel Xeon).", "r²SCAN+rVV10 states of a free atom in the DFT code (1 atoms): 169 s on 8 vCPUs (AMD EPYC).", "RPBE single point of a clean slab, with the search for lower states, in the DFT code (64 atoms): 166 s on 16 vCPUs (Intel Xeon).", "RPBE states of a free atom in the DFT code (1 atoms): 86 s on 8 vCPUs (AMD EPYC)."]}